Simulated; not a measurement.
{"material": "F-43m InP(110) on Pmc2₁ AlInN₂(100) [wurtzite (11-20)]", "family": "junctions of semiconductors and insulators", "design": {"substrate": "AlInN2", "film": "InP", "fit": 1}, "method": "One abrupt interface between two stoichiometric slabs in vacuum, at 0 K, with the film strained to the substrate. Indices are on the axes of each space group's standard setting. Each crystal was relaxed beforehand in r²SCAN+rVV10 in VASP. The learned potential PET-MAD ranked its faces and endings, and with D3 chose the arrangement, and but for magnetic metals and some other magnets set the film's thinning and inner displacements and each slab's far face, which DFT holds as they are. r²SCAN+rVV10 in our DFT code (PAW, 480 eV, dipole correction) relaxed up to 6 Å on each side of the interface, and the same atoms of each slab alone, for up to three pairs of endings. The values are those of the pair with the highest work of separation less the cost of its two cuts, which is the potential's less what the bare slabs gain in DFT. Band edges are those of the unstrained bulk crystals in HSE06, plus any spin–orbit shift from r²SCAN in VASP, lined up by the atoms' potentials in each slab's middle, and followed to the interface along any field there.", "check_against_measurements": {"summary": "The valence offsets were compared with published measurements on 103 pairs, whatever face was measured, and the conduction offsets on 40, many of them derived from measured gaps. They were 0.91 and 0.93 eV off (root mean square). Half of the valence offsets were within 0.38 eV, but 19 missed by over 1 eV, and the worst by 3.9 eV. Sorted afterwards, those with a face that is said to be made neutral by a partly filled plane, or with a warning of a field, did no better than predicting no change, and those with a gap of over 6 eV were about 1.2 eV off. The work and the dipole are unchecked. About a fifth of the library was added after this comparison: most of its magnets, ordered alloys and semimetals, every crystal of over 24 atoms, and those with Pr, Nd or a noble gas.", "properties": {"valence offset": {"bar": "missed, with a mean error in a change of 0.92 eV, against a bar of 0.35 and 1.76 for predicting no change", "least_change_taken_as_resolved": "0.95 eV"}, "conduction offset": {"bar": "missed, with a mean error in a change of 0.70 eV, against a bar of 0.35 and 1.42 for predicting no change", "least_change_taken_as_resolved": "0.95 eV"}}}, "known_limit": "Our DFT code often warns that a k-mesh, which is shifted off Γ, lacks the crystal's symmetry. For 107 bulk crystals with that warning, the HSE06 gaps were within 0.1 eV of VASP's. Its effect on the slabs is untested.", "warnings": ["Under this face, AlInN₂'s ordered cell has planes with unlike shares of In and Al, where a random alloy's are alike. So its bare levels and the values belong to this ordering and ending, and needn't be the alloy's.", "AlInN₂ is a small ordered cell, which stands for a crystal whose mixed atoms are usually disordered. Its gap and band edges may differ from a random one's by a few tenths of an eV.", "Nothing tests how far the two crystals would react in time, or whether this interface could be grown. Other faces, endings or oxygen contents can give very different values."], "substrate": {"formula": "AlInN2", "space_group": "Pmc2_1", "lattice_lengths_A": [3.288, 5.762, 5.368], "face": "(100)", "cells_in_the_ending": 1, "outer_planes_before_relaxing": "In₂N₂, Al₂N₂ at 1.6 Å", "on_the_relaxed_bare_face": "each element's outermost atom lies at a depth of 0.0 Å for N, 0.0 Å for In and 1.6 Å for Al", "hse06_gap_eV": 2.51, "r2scan_rvv10_gap_without_spin_orbit_coupling_eV": 1.75, "spin_orbit_coupling_included": true, "bare_ionisation_energy_eV": 5.72, "bare_electron_affinity_eV": 3.2}, "film": {"formula": "InP", "space_group": "F-43m", "lattice_lengths_A": [5.886, 5.886, 5.886], "face": "(110)", "cells_in_the_ending": 1, "outer_planes_before_relaxing": "InP, InP at 2.1 Å", "on_the_relaxed_bare_face": "each element's outermost atom lies at a depth of 0.0 Å for P and 0.7 Å for In", "note": "The lattice lengths are the unstrained crystal's, and the bare levels the strained film's.", "hse06_gap_eV": 1.38, "r2scan_rvv10_gap_without_spin_orbit_coupling_eV": 1.06, "spin_orbit_coupling_included": true, "bare_ionisation_energy_eV": 5.53, "bare_electron_affinity_eV": 4.15}, "fit": "4 cells of InP(110) on 3 of AlInN₂(100), with [001] along [010], in 92.8 Å² and 232 atoms; the film is strained by −2.1% and −3.3% in the plane and +2.1% along its normal", "values": {"valence_offset_eV": 0.91, "conduction_offset_eV": -0.23, "work_of_separation_J_per_m2": 1.37, "shortest_distance_across_A": 1.73, "interface_dipole_eV": 0.72, "alignment": "straddling (type I), with the lower conduction edge in InP and the higher valence edge in InP"}, "standard_errors": {}, "definitions": {"valence_offset_eV": "The film's valence edge less the substrate's.", "conduction_offset_eV": "The film's conduction edge less the substrate's.", "work_of_separation_J_per_m2": "The energy to part the interface into two relaxed slabs, with the film still strained.", "shortest_distance_across_A": "The shortest distance between an atom of the substrate and one of the film.", "interface_dipole_eV": "How far joining raises the film's levels against the substrate's, from where a common vacuum level puts them."}, "search": ["the learned potential PET-MAD, with D3's dispersion, relaxed 32 placings of 2 pairs of endings, and has a work of separation of 1.45 J/m² for this one", "AlInN₂ ends, before relaxing and in one cell of its face, in In₂N₂, Al₂N₂ at 1.6 Å", "InP ends, before relaxing and in one cell of its face, in InP, InP at 2.1 Å", "AlInN₂'s indices are on its ordered cell's axes, and its (100) is the (11-20) face of its parent wurtzite"], "other_endings": ["in the same DFT with AlInN₂ ending in Al₂N₂, In₂N₂ at 1.6 Å, which ranks 0.28 J/m² behind: valence offset +1.50 eV, conduction offset +0.37 eV, dipole +0.24 eV and work of separation 1.09 J/m², with a bare ionisation energy of 6.79 eV for AlInN₂ and P–N nearest across (its joined cell's furthest atom, of P, moved 0.78 Å)"], "bonding": "shortest distance across 1.73 Å (P–N, the film's atom first); contacts within 1.17 times their covalent radii and 0.7 Å of both atoms' shortest: P–N 2.2 per nm² at 1.73–1.78 Å, In–N 3.2 per nm² at 2.17–2.30 Å, P–In 2.2 per nm² at 2.47–2.50 Å, In–In 2.2 per nm² at 2.63–2.66 Å", "structure": {"cell_A": [[0.0, 5.762, 0.0], [-16.105, 0.0, 0.0], [0.0, 0.0, 56.0]], "symbols": "Al Al N N In In N N Al Al N N In In N N Al Al N N In In N N Al Al N N In In N N Al Al N N In In N N Al Al N N In In N N Al Al N N In In N N Al Al N N In In N N Al Al N N In In N N Al Al N N In In N N Al Al N N In In N N Al Al N N In In N N Al Al N N In In N N Al Al N N In In N N Al Al N N In In N N Al Al N N In In N N Al Al N N In In N N Al Al N N In In N N In P In P In P In P In P In P In P In P In P In P In P In P In P In P In P In P In P In P In P In P In P In P In P In P In P In P In P In P In P In P In P In P In P In P In P In P In P In P In P In P In P In P In P In P", "substrate_atoms": 144, "positions_from_the_learned_potential_A": [[-7.98, 3.59, 7.54], [-10.66, 2.18, 7.54], [-6.23, 3.67, 7.23], [-8.91, 2.1, 7.23], [-10.76, 4.79, 8.81], [-8.08, 0.98, 8.81], [-8.59, 4.67, 8.94], [-5.9, 1.09, 8.94], [-8.04, 3.79, 10.57], [-10.72, 1.97, 10.57], [-6.15, 3.68, 10.52], [-8.83, 2.08, 10.52], [-10.73, 4.75, 12.18], [-8.05, 1.01, 12.18], [-8.55, 4.67, 12.18], [-5.87, 1.09, 12.18], [-8.04, 3.81, 13.83], [-10.73, 1.96, 13.83], [-6.16, 3.65, 13.83], [-8.85, 2.11, 13.83], [-10.73, 4.75, 15.47], [-8.05, 1.01, 15.47], [-8.55, 4.67, 15.47], [-5.87, 1.09, 15.47], [-8.04, 3.81, 17.12], [-10.73, 1.96, 17.12], [-6.16, 3.65, 17.12], [-8.85, 2.11, 17.12], [-10.73, 4.75, 18.76], [-8.05, 1.01, 18.76], [-8.55, 4.67, 18.76], [-5.87, 1.09, 18.76], [-8.04, 3.81, 20.41], [-10.73, 1.96, 20.41], [-6.16, 3.65, 20.41], [-8.85, 2.11, 20.41], [-10.76, 4.74, 22.08], [-8.05, 0.99, 22.05], [-8.56, 4.67, 22.04], [-5.87, 1.1, 22.06], [-8.02, 3.8, 23.66], [-10.75, 1.88, 23.5], [-6.14, 3.68, 23.68], [-8.86, 2.13, 23.65], [-10.75, 4.45, 25.39], [-8.81, 0.98, 25.43], [-8.48, 4.64, 25.29], [-5.75, 1.18, 25.36], [-2.61, 3.59, 7.54], [-5.29, 2.18, 7.54], [-0.86, 3.67, 7.23], [-3.54, 2.1, 7.23], [-5.39, 4.79, 8.81], [-2.71, 0.98, 8.81], [-3.22, 4.67, 8.94], [-0.54, 1.09, 8.94], [-2.67, 3.79, 10.57], [-5.35, 1.97, 10.57], [-0.78, 3.68, 10.52], [-3.47, 2.08, 10.52], [-5.36, 4.75, 12.18], [-2.68, 1.01, 12.18], [-3.18, 4.67, 12.18], [-0.5, 1.09, 12.18], [-2.67, 3.81, 13.83], [-5.36, 1.96, 13.83], [-0.8, 3.65, 13.83], [-3.48, 2.11, 13.83], [-5.36, 4.75, 15.47], [-2.68, 1.01, 15.47], [-3.18, 4.67, 15.47], [-0.5, 1.09, 15.47], [-2.67, 3.81, 17.12], [-5.36, 1.96, 17.12], [-0.8, 3.65, 17.12], [-3.48, 2.11, 17.12], [-5.36, 4.75, 18.76], [-2.68, 1.01, 18.76], [-3.18, 4.67, 18.76], [-0.5, 1.09, 18.76], [-2.67, 3.81, 20.41], [-5.36, 1.96, 20.41], [-0.8, 3.65, 20.41], [-3.48, 2.11, 20.41], [-5.37, 4.77, 22.02], [-2.69, 1.02, 22.05], [-3.18, 4.69, 22.03], [-0.51, 1.12, 22.09], [-2.7, 3.83, 23.64], [-5.36, 2.0, 23.64], [-0.82, 3.7, 23.72], [-3.48, 2.13, 23.7], [-5.46, 4.76, 25.38], [-2.94, 1.04, 25.44], [-3.25, 4.73, 25.24], [-0.68, 1.22, 25.39], [-13.35, 3.59, 7.54], [-16.03, 2.18, 7.54], [-11.6, 3.67, 7.23], [-14.28, 2.1, 7.23], [-0.03, 4.79, 8.81], [-13.45, 0.98, 8.81], [-13.96, 4.67, 8.94], [-11.27, 1.09, 8.94], [-13.4, 3.79, 10.57], [-16.09, 1.97, 10.57], [-11.52, 3.68, 10.52], [-14.2, 2.08, 10.52], [-16.1, 4.75, 12.18], [-13.42, 1.01, 12.18], [-13.92, 4.67, 12.18], [-11.24, 1.09, 12.18], [-13.41, 3.81, 13.83], [-16.09, 1.96, 13.83], [-11.53, 3.65, 13.83], [-14.22, 2.11, 13.83], [-16.1, 4.75, 15.47], [-13.42, 1.01, 15.47], [-13.92, 4.67, 15.47], [-11.24, 1.09, 15.47], [-13.41, 3.81, 17.12], [-16.09, 1.96, 17.12], [-11.53, 3.65, 17.12], [-14.22, 2.11, 17.12], [-16.1, 4.75, 18.76], [-13.42, 1.01, 18.76], [-13.92, 4.67, 18.76], [-11.24, 1.09, 18.76], [-13.41, 3.81, 20.41], [-16.09, 1.96, 20.41], [-11.53, 3.65, 20.41], [-14.22, 2.11, 20.41], [-0.01, 4.77, 22.02], [-13.45, 0.99, 22.06], [-13.96, 4.64, 22.08], [-11.29, 1.04, 21.92], [-13.46, 3.73, 23.7], [-16.1, 2.0, 23.7], [-11.6, 3.53, 23.65], [-14.23, 2.0, 23.83], [-0.1, 4.89, 25.3], [-13.13, 0.87, 25.35], [-14.07, 4.66, 25.31], [-11.06, 0.73, 24.89], [-15.07, 3.0, 48.09], [-0.98, 1.73, 48.77], [-0.97, 0.54, 46.49], [-15.07, 4.8, 46.36], [-15.07, 3.4, 44.24], [-0.97, 1.9, 44.3], [-0.98, 0.54, 42.16], [-15.07, 4.81, 42.16], [-15.07, 3.42, 40.03], [-0.98, 1.93, 40.03], [-0.98, 0.54, 37.91], [-15.07, 4.81, 37.91], [-15.07, 3.42, 35.78], [-0.98, 1.93, 35.78], [-0.98, 0.54, 33.66], [-15.07, 4.81, 33.66], [-15.18, 3.43, 31.53], [-1.04, 1.89, 31.41], [-0.96, 0.71, 29.12], [-15.17, 4.8, 29.35], [-14.42, 3.6, 27.24], [-0.57, 2.18, 26.83], [-2.99, 3.0, 48.09], [-5.0, 1.73, 48.77], [-5.0, 0.54, 46.49], [-2.99, 4.8, 46.36], [-2.99, 3.4, 44.24], [-5.0, 1.9, 44.3], [-5.0, 0.54, 42.16], [-2.99, 4.81, 42.16], [-2.99, 3.42, 40.03], [-5.0, 1.93, 40.03], [-5.0, 0.54, 37.91], [-2.99, 4.81, 37.91], [-2.99, 3.42, 35.78], [-5.0, 1.93, 35.78], [-5.0, 0.54, 33.66], [-2.99, 4.81, 33.66], [-2.99, 3.51, 31.43], [-4.92, 1.88, 31.41], [-5.07, 0.66, 29.12], [-3.0, 4.9, 29.16], [-2.87, 3.54, 27.04], [-5.23, 1.96, 26.75], [-7.02, 3.0, 48.09], [-9.03, 1.73, 48.77], [-9.03, 0.54, 46.49], [-7.01, 4.8, 46.36], [-7.01, 3.4, 44.24], [-9.03, 1.9, 44.3], [-9.03, 0.54, 42.16], [-7.01, 4.81, 42.16], [-7.01, 3.42, 40.03], [-9.03, 1.93, 40.03], [-9.03, 0.54, 37.91], [-7.01, 4.81, 37.91], [-7.01, 3.42, 35.78], [-9.03, 1.93, 35.78], [-9.03, 0.54, 33.66], [-7.01, 4.81, 33.66], [-6.89, 3.4, 31.56], [-8.96, 1.98, 31.65], [-8.96, 0.43, 29.72], [-6.93, 4.79, 29.44], [-7.42, 3.85, 27.13], [-8.82, 1.9, 27.71], [-11.04, 3.0, 48.09], [-13.06, 1.73, 48.77], [-13.05, 0.54, 46.49], [-11.04, 4.8, 46.36], [-11.04, 3.4, 44.24], [-13.05, 1.9, 44.3], [-13.05, 0.54, 42.16], [-11.04, 4.81, 42.16], [-11.04, 3.42, 40.03], [-13.05, 1.93, 40.03], [-13.05, 0.54, 37.91], [-11.04, 4.81, 37.91], [-11.04, 3.42, 35.78], [-13.05, 1.93, 35.78], [-13.05, 0.54, 33.66], [-11.04, 4.81, 33.66], [-11.03, 3.34, 31.66], [-13.13, 1.99, 31.64], [-13.11, 0.39, 29.75], [-11.03, 4.79, 29.66], [-10.95, 3.21, 27.71], [-12.93, 1.74, 27.68]], "relaxed_positions_A": [[-7.98, 3.59, 7.54], [-10.66, 2.18, 7.54], [-6.23, 3.67, 7.23], [-8.91, 2.1, 7.23], [-10.76, 4.79, 8.81], [-8.08, 0.98, 8.81], [-8.59, 4.67, 8.94], [-5.9, 1.09, 8.94], [-8.04, 3.79, 10.57], [-10.72, 1.97, 10.57], [-6.15, 3.68, 10.52], [-8.83, 2.08, 10.52], [-10.73, 4.75, 12.18], [-8.05, 1.01, 12.18], [-8.55, 4.67, 12.18], [-5.87, 1.09, 12.18], [-8.04, 3.81, 13.83], [-10.73, 1.96, 13.83], [-6.16, 3.65, 13.83], [-8.85, 2.11, 13.83], [-10.73, 4.75, 15.47], [-8.05, 1.01, 15.47], [-8.55, 4.67, 15.47], [-5.87, 1.09, 15.47], [-8.04, 3.81, 17.12], [-10.73, 1.96, 17.12], [-6.16, 3.65, 17.12], [-8.85, 2.11, 17.12], [-10.73, 4.75, 18.76], [-8.05, 1.01, 18.76], [-8.55, 4.67, 18.76], [-5.87, 1.09, 18.76], [-8.04, 3.81, 20.41], [-10.73, 1.96, 20.41], [-6.16, 3.65, 20.41], [-8.85, 2.11, 20.41], [-10.76, 4.74, 22.1], [-8.04, 1.01, 22.07], [-8.57, 4.68, 22.02], [-5.86, 1.12, 22.07], [-8.03, 3.83, 23.66], [-10.75, 1.89, 23.52], [-6.14, 3.71, 23.67], [-8.86, 2.15, 23.66], [-10.74, 4.49, 25.4], [-8.75, 1.02, 25.46], [-8.53, 4.68, 25.25], [-5.79, 1.27, 25.42], [-2.61, 3.59, 7.54], [-5.29, 2.18, 7.54], [-0.86, 3.67, 7.23], [-3.54, 2.1, 7.23], [-5.39, 4.79, 8.81], [-2.71, 0.98, 8.81], [-3.22, 4.67, 8.94], [-0.54, 1.09, 8.94], [-2.67, 3.79, 10.57], [-5.35, 1.97, 10.57], [-0.78, 3.68, 10.52], [-3.47, 2.08, 10.52], [-5.36, 4.75, 12.18], [-2.68, 1.01, 12.18], [-3.18, 4.67, 12.18], [-0.5, 1.09, 12.18], [-2.67, 3.81, 13.83], [-5.36, 1.96, 13.83], [-0.8, 3.65, 13.83], [-3.48, 2.11, 13.83], [-5.36, 4.75, 15.47], [-2.68, 1.01, 15.47], [-3.18, 4.67, 15.47], [-0.5, 1.09, 15.47], [-2.67, 3.81, 17.12], [-5.36, 1.96, 17.12], [-0.8, 3.65, 17.12], [-3.48, 2.11, 17.12], [-5.36, 4.75, 18.76], [-2.68, 1.01, 18.76], [-3.18, 4.67, 18.76], [-0.5, 1.09, 18.76], [-2.67, 3.81, 20.41], [-5.36, 1.96, 20.41], [-0.8, 3.65, 20.41], [-3.48, 2.11, 20.41], [-5.37, 4.78, 22.03], [-2.7, 1.0, 22.05], [-3.18, 4.66, 22.02], [-0.51, 1.11, 22.1], [-2.71, 3.78, 23.64], [-5.37, 2.02, 23.7], [-0.82, 3.68, 23.72], [-3.47, 2.08, 23.7], [-5.5, 4.8, 25.42], [-2.9, 0.94, 25.42], [-3.26, 4.64, 25.21], [-0.7, 1.21, 25.43], [-13.35, 3.59, 7.54], [-16.03, 2.18, 7.54], [-11.6, 3.67, 7.23], [-14.28, 2.1, 7.23], [-0.03, 4.79, 8.81], [-13.45, 0.98, 8.81], [-13.96, 4.67, 8.94], [-11.27, 1.09, 8.94], [-13.4, 3.79, 10.57], [-16.09, 1.97, 10.57], [-11.52, 3.68, 10.52], [-14.2, 2.08, 10.52], [-16.1, 4.75, 12.18], [-13.42, 1.01, 12.18], [-13.92, 4.67, 12.18], [-11.24, 1.09, 12.18], [-13.41, 3.81, 13.83], [-16.09, 1.96, 13.83], [-11.53, 3.65, 13.83], [-14.22, 2.11, 13.83], [-16.1, 4.75, 15.47], [-13.42, 1.01, 15.47], [-13.92, 4.67, 15.47], [-11.24, 1.09, 15.47], [-13.41, 3.81, 17.12], [-16.09, 1.96, 17.12], [-11.53, 3.65, 17.12], [-14.22, 2.11, 17.12], [-16.1, 4.75, 18.76], [-13.42, 1.01, 18.76], [-13.92, 4.67, 18.76], [-11.24, 1.09, 18.76], [-13.41, 3.81, 20.41], [-16.09, 1.96, 20.41], [-11.53, 3.65, 20.41], [-14.22, 2.11, 20.41], [0.0, 4.76, 22.03], [-13.44, 1.0, 22.08], [-13.95, 4.64, 22.08], [-11.29, 1.04, 21.92], [-13.46, 3.73, 23.73], [-16.1, 1.99, 23.72], [-11.61, 3.54, 23.66], [-14.24, 2.01, 23.85], [-0.11, 4.88, 25.29], [-13.13, 0.87, 25.39], [-14.09, 4.66, 25.33], [-11.08, 0.76, 24.9], [-15.05, 3.05, 48.16], [-0.96, 1.78, 48.84], [-0.96, 0.59, 46.56], [-15.05, 4.85, 46.43], [-15.05, 3.45, 44.31], [-0.96, 1.95, 44.37], [-0.96, 0.59, 42.23], [-15.05, 4.86, 42.23], [-15.05, 3.47, 40.1], [-0.96, 1.98, 40.1], [-0.96, 0.59, 37.98], [-15.05, 4.86, 37.98], [-15.05, 3.47, 35.86], [-0.96, 1.98, 35.86], [-0.96, 0.59, 33.73], [-15.05, 4.86, 33.73], [-15.15, 3.48, 31.59], [-1.02, 1.94, 31.49], [-0.92, 0.78, 29.19], [-15.17, 4.82, 29.39], [-14.41, 3.62, 27.28], [-0.65, 2.25, 26.87], [-2.97, 3.05, 48.16], [-4.98, 1.78, 48.84], [-4.98, 0.59, 46.56], [-2.97, 4.85, 46.43], [-2.97, 3.45, 44.31], [-4.98, 1.95, 44.37], [-4.98, 0.59, 42.23], [-2.97, 4.86, 42.23], [-2.97, 3.47, 40.1], [-4.98, 1.98, 40.1], [-4.98, 0.59, 37.98], [-2.97, 4.86, 37.98], [-2.97, 3.47, 35.86], [-4.98, 1.98, 35.86], [-4.98, 0.59, 33.73], [-2.97, 4.86, 33.73], [-2.97, 3.56, 31.5], [-4.91, 1.93, 31.48], [-5.07, 0.62, 29.22], [-2.95, 4.96, 29.26], [-3.05, 3.59, 27.1], [-4.87, 1.69, 26.82], [-7.0, 3.05, 48.16], [-9.01, 1.78, 48.84], [-9.01, 0.59, 46.56], [-7.0, 4.85, 46.43], [-6.99, 3.45, 44.31], [-9.01, 1.95, 44.37], [-9.01, 0.59, 42.23], [-7.0, 4.86, 42.23], [-7.0, 3.47, 40.1], [-9.01, 1.98, 40.1], [-9.01, 0.59, 37.98], [-7.0, 4.86, 37.98], [-7.0, 3.47, 35.86], [-9.01, 1.98, 35.86], [-9.01, 0.59, 33.73], [-7.0, 4.86, 33.73], [-6.89, 3.45, 31.62], [-8.96, 2.02, 31.72], [-8.95, 0.49, 29.75], [-6.97, 4.79, 29.51], [-7.38, 3.93, 27.09], [-8.75, 1.95, 27.74], [-11.02, 3.05, 48.16], [-13.04, 1.78, 48.84], [-13.03, 0.59, 46.56], [-11.02, 4.85, 46.43], [-11.02, 3.45, 44.31], [-13.03, 1.95, 44.37], [-13.03, 0.59, 42.23], [-11.02, 4.86, 42.23], [-11.02, 3.47, 40.1], [-13.03, 1.98, 40.1], [-13.03, 0.59, 37.98], [-11.02, 4.86, 37.98], [-11.02, 3.47, 35.86], [-13.03, 1.98, 35.86], [-13.03, 0.59, 33.73], [-11.02, 4.86, 33.73], [-11.01, 3.41, 31.7], [-13.1, 2.03, 31.69], [-13.1, 0.42, 29.79], [-11.01, 4.83, 29.68], [-10.92, 3.25, 27.71], [-12.92, 1.75, 27.72]], "largest_force_eV_per_A": 0.071}, "run_times": ["structure search with the learned potential PET-MAD and D3 (232 atoms): 563 s on 16 vCPUs (AMD EPYC).", "r²SCAN+rVV10 potentials and edges of a bulk crystal in our DFT code, 2 runs (2 to 8 atoms): 5 to 13 s each on 16 vCPUs (AMD EPYC, Intel Xeon).", "HSE06 band edges of a bulk crystal in our DFT code, 2 runs (2 to 8 atoms): 9 to 19 s each on 16 vCPUs (AMD EPYC, Intel Xeon).", "r²SCAN+rVV10 relaxation of a slab in our DFT code, 5 runs (88 to 232 atoms): 93 to 2,105 s each on 16 vCPUs (AMD EPYC, Intel Xeon).", "r²SCAN+rVV10 single point of a slab in our DFT code, 5 runs (88 to 232 atoms): 45 to 967 s each on 16 vCPUs (AMD EPYC, Intel Xeon)."]}